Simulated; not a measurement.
{"reaction": "Ru(OH)Cl3 + H2O → Ru(OH)2Cl2 + HCl", "what": "Protolysis in the gas: the OH of H2O takes the place of Cl on Ru, and that leaves with its H.", "about": "One reaction of two uncharged molecules in the gas. The first is a precursor for atomic layer or chemical vapour deposition, a fragment of one or the product of its earlier exchanges, and the other a co-reactant, etchant, by-product or radical that it may meet. Such reactions run where doses overlap, and are only analogues of those on a surface. The reaction was listed by rule, so the same pair may react faster in another way, and its molecules may never have been made. Each is taken as a monomer, though some, such as BH3 and many of Al's, dimerise. Formulas show which atoms are joined, and no multiple bonds.", "method": {"program": "PySCF 2.15.1, in Gaussian basis sets with density fitting. Elements beyond Kr have scalar-relativistic core potentials, and lighter ones no relativity.", "search": "The learned potential OrbMol-v2 searched each molecule's shapes, conformers and spins. It sought the path from random guesses with the bonds half made, and by drawing the free molecules together, and followed each saddle down on both sides. Isomers of one complex are taken to interconvert freely.", "structures": "The lowest few forms of each molecule and the lowest path's saddles were relaxed in ωB97X-D3(BJ), in def2-TZVP with def2-SVP on C and H. So were that path's intermediates, and the reactants' complex and the deepest one where the potential binds them by over 34 kJ/mol, in one whole spin. That functional also gave the harmonic vibrations (by finite differences), the dipoles, the Mayer bond orders and the Hirshfeld charges, whose free atoms are spherical, spin-restricted Hartree–Fock ones.", "energies": "Single points on those structures in def2-TZVPD, with no counterpoise correction. ωB97M-V is the main method, and each molecule has the spin that is lowest in it. Open shells are unrestricted, and so is a singlet saddle, pair's complex or molecule with a partly filled d shell, where ωB97X-D3(BJ) finds that lower. Those states were tested for stability only in that functional, from which the others start. The d⁰ molecules of Cr, Ru and Os were tested too, unless a doubt says otherwise, but are taken as open shells only where all four functionals prefer that by 8 kJ/mol or more, since exact exchange favours it. Other singlet molecules are restricted and untested. r²SCAN has no exact exchange, and usually puts barriers too low. Spin–orbit coupling is left out, but for the levels of free O, OH and halogen atoms, which are from separate first-order PBE0 runs in our DFT code.", "CCSD(T)": "On restricted Hartree–Fock orbitals with a frozen core, in def2-TZVPP, plus MP2's change on going to def2-QZVPP. It isn't extrapolated to a complete basis. Transition metals' outer s and p shells, and the d shells of Ga to Br and In to I, are correlated in these valence bases with no counterpoise correction, which overbinds their saddles and complexes (by up to 26 kJ/mol, or 39%, in a few tests in MP2).", "thermal_terms": "Ideal gases at 1 bar, of rigid rotors with unscaled harmonic vibrations, each in one conformer. The entropy of modes under about 100 cm⁻¹ is damped by Grimme's formula. All the methods share these terms.", "rates": "Transition-state theory from the free reactants over each saddle, with Eckart's tunnelling. That is in series with their meeting, as hard spheres 5 Å across, and with the products' parting, by detailed balance with such a meeting (or for a single product, with its falling apart at kT/h). They're forward rates, in the limit of high pressure, with any complex in a steady state. An error of 10 kJ/mol changes one eightfold at 300 °C. The shared entropies' error can be tenfold too, and isn't in the spread."}, "known_errors": ["Against measurements on small molecules, ωB97M-V missed three of our five marks. Its reaction enthalpies are off by 7 kJ/mol on average (8%) in 27 cases with no transition metal, which passed, and by 20 (24%) in 14 with one, which missed. Its 16 rates of abstraction are off threefold on average, which passed. Its 12 other rates are off twentyfold, and their changes between like cases by 106%, which missed. The worst are its only two of transition metals: Ti(NMe2)4 with NH3 is ten million times too slow, for no known reason, and Fe(CO)4 with H2, which changes spin, 20,000 times too fast. Its 20 activation energies are off by 7 kJ/mol (42%), which missed. In that order CCSD(T), which lacks that Ti case, is off by 6%, 16%, elevenfold, eightfold and 21%. Four more cases have no calculated rate. Nearly all the rates are of silanes and germanes, and none is of Mo, W, Ru, Rh or Ir, nor of an exchange between centres, a silylation, an addition to an oxo or a transfer of O.", "In 47 random cases with a rate, most of them small, a separate search from other random starts gave one over ten times higher in 1 (2%), by 300,000 times, and over ten times lower in 2.", "DFT refines only the potential's lowest saddle for a stage, unless that fails. "], "molecules": {"Ru(OH)Cl3": {"spin": "singlet", "other_spins_over_it_kJ_mol": {"triplet": {"ωB97M-V": 32.1, "PW6B95-D3(BJ)": 27.4, "PBE0-D3(BJ)": 21.4, "r²SCAN-D4": 16.1}}, "reacting_bonds": ["Ru–Cl 2.21 Å, order 1.06"], "charges_e": ["Ru +0.58"], "dipole_D": 1.57, "symmetry_number": 1}, "H2O": {"spin": "singlet", "reacting_bonds": ["H–O 0.96 Å, order 1.00"], "dipole_D": 2.05, "symmetry_number": 2}, "Ru(OH)2Cl2": {"spin": "singlet", "reacting_bonds": ["Ru–O 1.81 Å, order 1.07"], "charges_e": ["Ru +0.65"], "dipole_D": 1.46, "symmetry_number": 1}, "HCl": {"spin": "singlet", "reacting_bonds": ["H–Cl 1.28 Å, order 0.99"], "dipole_D": 1.26, "symmetry_number": 1}}, "reaction_enthalpy_at_298_K_kJ_mol": {"ωB97M-V": 10.3, "PW6B95-D3(BJ)": 18.5, "PBE0-D3(BJ)": 18.1, "r²SCAN-D4": 14.2, "CCSD(T)": 12.8, "range": "8.2 kJ/mol, 55% of their mean size", "signs": "agree"}, "of_which_zero_point_kJ_mol": -1.7, "reaction_entropy_at_298_K_J_mol_K": -16.1, "ωB97M-V_reaction_free_energy_at_1_bar_kJ_mol": {"100 °C": 16.1, "200 °C": 17.3, "300 °C": 18.5, "400 °C": 19.6}, "paths": [{"whole_spin": "singlet", "tries": 264, "path": "The lowest found. A lower one may exist.", "stages": [{"saddle_between": "the reactants' complex and the products' complex, by descents in DFT", "imaginary_mode_cm-1": "1075i", "enthalpy_over_the_free_reactants_at_298_K_kJ_mol": {"ωB97M-V": -2.3, "PW6B95-D3(BJ)": 6.9, "PBE0-D3(BJ)": -2.3, "r²SCAN-D4": -9.8, "CCSD(T)": -0.7, "range": "16.7 kJ/mol, of values near zero", "signs": "differ"}, "of_which_zero_point_kJ_mol": -1.7, "entropy_at_298_K_J_mol_K": -158.9, "parting": ["Ru–Cl 2.46 Å, order 0.61", "H–O 1.21 Å, order 0.41"], "forming": ["Ru–O 1.89 Å, order 0.73", "H–Cl 1.58 Å, order 0.51"], "charge_on_the_first_reactants_atoms_e": -0.13, "structure_Å": "Ru 0.00 0.00 0.00; Cl 0.75 1.77 -1.24; Cl 1.04 0.63 1.79; Cl -1.35 -1.79 1.01; O 0.91 -1.10 -1.08; H 1.39 -0.54 -1.72; O -1.83 0.37 -0.28; H -2.15 -0.67 0.23; H -2.17 0.98 -0.95"}], "lowest_complexes_found": [{"what": "the reactants' complex", "enthalpy_over_the_free_reactants_at_298_K_kJ_mol": {"ωB97M-V": -89.0, "PW6B95-D3(BJ)": -80.9, "PBE0-D3(BJ)": -83.1, "r²SCAN-D4": -87.7, "range": "8.1 kJ/mol, 10% of their mean size", "signs": "agree"}, "entropy_at_298_K_J_mol_K": -153.9, "parting": ["Ru–Cl 2.19 Å, order 1.00", "H–O 0.97 Å, order 0.95"], "forming": ["Ru–O 2.19 Å, order 0.36", "H–Cl 2.67 Å, order 0.03"], "charge_on_the_first_reactants_atoms_e": -0.18}]}], "rates": {"°C": [100, 200, 300, 400], "log10_rate_constant_cm3_per_molecule_and_s": {"ωB97M-V": [-14.4, -14.2, -14.1, -14.0], "PW6B95-D3(BJ)": [-15.7, -15.3, -14.9, -14.7], "PBE0-D3(BJ)": [-14.4, -14.2, -14.1, -14.0], "r²SCAN-D4": [-13.4, -13.4, -13.4, -13.4], "CCSD(T)": [-14.6, -14.4, -14.3, -14.1], "range": [2.3, 1.9, 1.5, 1.3]}, "ωB97M-V_log10_chance_per_collision": [-5.1, -5.0, -4.9, -4.8], "ωB97M-V_limited_at_300_°C_by": "a saddle", "ωB97M-V_tunnelling_factor_at_the_highest_saddle": [1.0, 1.0, 1.0, 1.0]}, "run_times": ["search over shapes, conformers and spins, with the learned potential OrbMol-v2, 4 runs (2 to 7 atoms): 10 to 52 s each on 4 vCPUs (AMD EPYC, Intel Xeon).", "ωB97X-D3(BJ) relaxations and vibrations, and single points in four functionals, in PySCF, 2 runs (6 to 7 atoms): 3,801 to 5,024 s each on 16 vCPUs (AMD EPYC).", "ωB97X-D3(BJ) relaxations and vibrations, and single points in four functionals, in PySCF, 2 runs (2 to 3 atoms): 8 to 18 s each on 4 vCPUs (AMD EPYC).", "search for a reaction's path, with the learned potential OrbMol-v2, 2 runs (9 atoms): 284 to 444 s each on 16 vCPUs (AMD EPYC).", "ωB97X-D3(BJ) saddle search and vibrations, and single points in four functionals, in PySCF (9 atoms): 2,150 s on 8 vCPUs (AMD EPYC).", "ωB97X-D3(BJ) relaxation of a complex, its vibrations, and single points in four functionals, in PySCF (9 atoms): 851 s on 8 vCPUs (Intel Xeon).", "CCSD(T) in a triple-zeta basis, and MP2 in that and a quadruple-zeta one, in PySCF (9 atoms): 1,074 s on 16 vCPUs (AMD EPYC).", "CCSD(T) in a triple-zeta basis, and MP2 in that and a quadruple-zeta one, in PySCF, 2 runs (6 to 7 atoms): 618 to 1,097 s each on 8 vCPUs (AMD EPYC).", "CCSD(T) in a triple-zeta basis, and MP2 in that and a quadruple-zeta one, in PySCF, 2 runs (2 to 3 atoms): 4 to 5 s each on 4 vCPUs (AMD EPYC)."]}